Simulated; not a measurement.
{"material": "F-43m AlP(110) on P-3m1 SrMg₂As₂(0001)", "family": "junctions of semiconductors and insulators", "design": {"substrate": "SrMg2As2", "film": "AlP", "fit": 1}, "method": "One abrupt interface between two stoichiometric slabs in vacuum, at 0 K, with the film strained to the substrate. Indices are on the axes of each space group's standard setting. Each crystal was relaxed beforehand in r²SCAN+rVV10 in VASP. The learned potential PET-MAD ranked its faces and endings, and with D3 chose the arrangement, and but for magnetic metals and some other magnets set the film's thinning and inner displacements and each slab's far face, which DFT holds as they are. r²SCAN+rVV10 in our DFT code (PAW, 480 eV, dipole correction) relaxed up to 6 Å on each side of the interface, and the same atoms of each slab alone, for up to three pairs of endings. The values are those of the pair with the highest work of separation less the cost of its two cuts, which is the potential's less what the bare slabs gain in DFT. Band edges are those of the unstrained bulk crystals in HSE06, plus any spin–orbit shift from r²SCAN in VASP, lined up by the atoms' potentials in each slab's middle, and followed to the interface along any field there.", "check_against_measurements": {"summary": "The valence offsets were compared with published measurements on 103 pairs, whatever face was measured, and the conduction offsets on 40, many of them derived from measured gaps. They were 0.91 and 0.93 eV off (root mean square). Half of the valence offsets were within 0.38 eV, but 19 missed by over 1 eV, and the worst by 3.9 eV. Sorted afterwards, those with a face that is said to be made neutral by a partly filled plane, or with a warning of a field, did no better than predicting no change, and those with a gap of over 6 eV were about 1.2 eV off. The work and the dipole are unchecked. About a fifth of the library was added after this comparison: most of its magnets, ordered alloys and semimetals, every crystal of over 24 atoms, and those with Pr, Nd or a noble gas.", "properties": {"valence offset": {"bar": "missed, with a mean error in a change of 0.92 eV, against a bar of 0.35 and 1.76 for predicting no change", "least_change_taken_as_resolved": "0.95 eV"}, "conduction offset": {"bar": "missed, with a mean error in a change of 0.70 eV, against a bar of 0.35 and 1.42 for predicting no change", "least_change_taken_as_resolved": "0.95 eV"}}}, "known_limit": "Our DFT code often warns that a k-mesh, which is shifted off Γ, lacks the crystal's symmetry. For 107 bulk crystals with that warning, the HSE06 gaps were within 0.1 eV of VASP's. Its effect on the slabs is untested.", "warnings": ["Nothing tests how far the two crystals would react in time, or whether this interface could be grown. Other faces, endings or oxygen contents can give very different values."], "substrate": {"formula": "SrMg2As2", "space_group": "P-3m1", "lattice_lengths_A": [4.402, 4.402, 7.389], "face": "(0001)", "cells_in_the_ending": 1, "outer_planes_before_relaxing": "Mg, As at 0.8 Å, Sr at 2.7 Å", "on_the_relaxed_bare_face": "each element's outermost atom lies at a depth of 0.0 Å for Mg, 0.6 Å for As and 2.6 Å for Sr", "hse06_gap_eV": 1.86, "r2scan_rvv10_gap_without_spin_orbit_coupling_eV": 1.7, "spin_orbit_coupling_included": true, "bare_ionisation_energy_eV": 4.18, "bare_electron_affinity_eV": 2.33}, "film": {"formula": "AlP", "space_group": "F-43m", "lattice_lengths_A": [5.464, 5.464, 5.464], "face": "(110)", "cells_in_the_ending": 1, "outer_planes_before_relaxing": "AlP, AlP at 1.9 Å", "on_the_relaxed_bare_face": "each element's outermost atom lies at a depth of 0.0 Å for P and 0.6 Å for Al", "note": "The lattice lengths are the unstrained crystal's, and the bare levels the strained film's.", "hse06_gap_eV": 2.27, "r2scan_rvv10_gap_without_spin_orbit_coupling_eV": 1.86, "spin_orbit_coupling_included": false, "bare_ionisation_energy_eV": 6.27, "bare_electron_affinity_eV": 4.0}, "fit": "4 cells of AlP(110) on 5 of SrMg₂As₂(0001), with [1-10] along [1-100], in 83.9 Å² and 155 atoms; the film is strained by +0.7% and −1.3% in the plane and +0.1% along its normal", "values": {"valence_offset_eV": -0.51, "conduction_offset_eV": -0.11, "work_of_separation_J_per_m2": 0.9, "shortest_distance_across_A": 2.45, "interface_dipole_eV": 1.57, "alignment": "between types I and II, as the two conduction edges are nearly level"}, "standard_errors": {}, "definitions": {"valence_offset_eV": "The film's valence edge less the substrate's.", "conduction_offset_eV": "The film's conduction edge less the substrate's.", "work_of_separation_J_per_m2": "The energy to part the interface into two relaxed slabs, with the film still strained.", "shortest_distance_across_A": "The shortest distance between an atom of the substrate and one of the film.", "interface_dipole_eV": "How far joining raises the film's levels against the substrate's, from where a common vacuum level puts them."}, "search": ["the learned potential PET-MAD, with D3's dispersion, relaxed 32 placings, and has a work of separation of 0.89 J/m² for this one", "SrMg₂As₂ ends, before relaxing and in one cell of its face, in Mg, As at 0.8 Å, Sr at 2.7 Å", "AlP ends, before relaxing and in one cell of its face, in AlP, AlP at 1.9 Å"], "other_endings": [], "bonding": "shortest distance across 2.45 Å (P–Mg, the film's atom first); contacts within 1.17 times their covalent radii and 0.7 Å of both atoms' shortest: P–Mg 6.0 per nm² at 2.45–2.88 Å, Al–As 3.6 per nm² at 2.57–2.69 Å, Al–Mg 1.2 per nm² at 2.97 Å", "structure": {"cell_A": [[0.0, 7.624, 0.0], [-11.005, -3.812, 0.0], [0.0, 0.0, 53.76]], "symbols": "Mg As Sr As Mg Mg As Sr As Mg Mg As Sr As Mg Mg As Sr As Mg Mg As Sr As Mg Mg As Sr As Mg Mg As Sr As Mg Mg As Sr As Mg Mg As Sr As Mg Mg As Sr As Mg Mg As Sr As Mg Mg As Sr As Mg Mg As Sr As Mg Mg As Sr As Mg Mg As Sr As Mg Al P Al P Al P Al P Al P Al P Al P Al P Al P Al P Al P Al P Al P Al P Al P Al P Al P Al P Al P Al P Al P Al P Al P Al P Al P Al P Al P Al P Al P Al P Al P Al P Al P Al P Al P Al P Al P Al P Al P Al P", "substrate_atoms": 75, "positions_from_the_learned_potential_A": [[-6.61, 1.27, 6.97], [-8.81, 2.54, 7.56], [-8.8, 0.0, 9.57], [-6.6, 1.27, 11.49], [-8.8, 2.54, 12.3], [-6.6, 1.27, 14.19], [-8.8, 2.54, 15.0], [-8.8, -0.0, 16.94], [-6.6, 1.27, 18.88], [-8.8, 2.54, 19.68], [-6.6, 1.27, 21.58], [-8.81, 2.52, 22.38], [-8.81, 0.01, 24.27], [-6.51, 1.29, 26.6], [-8.96, 2.74, 27.02], [-2.21, 1.27, 6.97], [-4.4, 2.54, 7.56], [-4.4, 0.0, 9.57], [-2.2, 1.27, 11.49], [-4.4, 2.54, 12.3], [-2.2, 1.27, 14.19], [-4.4, 2.54, 15.0], [-4.4, -0.0, 16.94], [-2.2, 1.27, 18.88], [-4.4, 2.54, 19.68], [-2.2, 1.27, 21.58], [-4.39, 2.53, 22.39], [-4.43, 0.03, 24.32], [-1.9, 1.32, 26.43], [-4.2, 2.71, 27.15], [-4.41, 5.09, 6.97], [-6.61, -1.27, 7.56], [-6.6, 3.82, 9.57], [-4.4, 5.08, 11.49], [-6.6, -1.27, 12.3], [-4.4, 5.08, 14.19], [-6.6, -1.27, 15.0], [-6.6, 3.81, 16.94], [-4.4, 5.08, 18.88], [-6.6, -1.27, 19.68], [-4.4, 5.08, 21.58], [-6.6, -1.25, 22.38], [-6.58, 3.76, 24.26], [-4.52, 5.07, 26.0], [-6.7, -1.36, 26.88], [-8.81, -2.54, 6.97], [-0.0, 2.54, 7.56], [-11.0, -3.81, 9.57], [-8.8, -2.54, 11.49], [-0.0, 2.54, 12.3], [-8.8, -2.54, 14.19], [-0.0, 2.54, 15.0], [0.0, 0.0, 16.94], [-8.8, -2.54, 18.88], [-0.0, 2.54, 19.68], [-8.8, -2.54, 21.58], [-0.01, 2.55, 22.39], [-0.04, 0.01, 24.3], [-8.77, -2.57, 25.81], [-10.49, -1.26, 27.2], [-0.0, 5.09, 6.97], [-2.2, 6.36, 7.56], [-2.2, 3.82, 9.57], [-0.0, 5.08, 11.49], [-2.2, 6.35, 12.3], [-0.0, 5.08, 14.19], [-2.2, 6.35, 15.0], [-2.2, 3.81, 16.94], [-0.0, 5.08, 18.88], [-2.2, 6.35, 19.68], [-0.0, 5.08, 21.58], [-2.2, 6.35, 22.4], [-2.18, 3.81, 24.4], [-0.19, 5.06, 26.79], [-2.54, 6.44, 26.91], [-4.63, 2.99, 46.17], [-5.75, 4.9, 46.79], [-6.97, 4.9, 44.76], [-2.85, 2.99, 44.67], [-4.23, 2.99, 42.73], [-5.62, 4.9, 42.77], [-6.97, 4.9, 40.82], [-2.85, 2.99, 40.82], [-4.22, 2.99, 38.89], [-5.6, 4.9, 38.89], [-6.97, 4.9, 36.96], [-2.85, 2.99, 36.96], [-4.22, 2.99, 35.02], [-5.6, 4.9, 35.02], [-7.0, 4.9, 33.17], [-2.84, 2.98, 33.13], [-4.2, 2.99, 31.22], [-5.56, 4.91, 31.29], [-7.3, 4.91, 29.8], [-2.94, 3.12, 29.3], [-10.13, -0.82, 46.17], [-0.25, 4.9, 46.79], [-1.46, 4.9, 44.76], [-8.35, -0.82, 44.67], [-9.73, -0.82, 42.73], [-0.12, 4.9, 42.77], [-1.46, 4.9, 40.82], [-8.35, -0.82, 40.82], [-9.72, -0.82, 38.89], [-0.1, 4.9, 38.89], [-1.46, 4.9, 36.96], [-8.35, -0.82, 36.96], [-9.72, -0.82, 35.02], [-0.1, 4.9, 35.02], [-1.46, 4.88, 33.08], [-8.35, -0.81, 33.1], [-9.7, -0.84, 31.15], [-0.07, 4.86, 31.15], [-1.39, 4.92, 29.18], [-8.42, -0.83, 29.12], [-4.63, -0.82, 46.17], [-5.75, 1.08, 46.79], [-6.97, 1.08, 44.76], [-2.85, -0.82, 44.67], [-4.23, -0.82, 42.73], [-5.62, 1.09, 42.77], [-6.97, 1.09, 40.82], [-2.85, -0.82, 40.82], [-4.22, -0.82, 38.89], [-5.6, 1.09, 38.89], [-6.97, 1.09, 36.96], [-2.85, -0.82, 36.96], [-4.22, -0.82, 35.02], [-5.6, 1.09, 35.02], [-6.95, 1.09, 33.05], [-2.82, -0.81, 33.12], [-4.19, -0.81, 31.21], [-5.59, 1.08, 31.08], [-7.01, 1.1, 29.13], [-2.88, -0.9, 29.33], [-10.13, 2.99, 46.17], [-0.25, 1.08, 46.79], [-1.46, 1.08, 44.76], [-8.35, 2.99, 44.67], [-9.73, 2.99, 42.73], [-0.12, 1.09, 42.77], [-1.46, 1.09, 40.82], [-8.35, 2.99, 40.82], [-9.72, 2.99, 38.89], [-0.1, 1.09, 38.89], [-1.46, 1.09, 36.96], [-8.35, 2.99, 36.96], [-9.72, 2.99, 35.02], [-0.1, 1.09, 35.02], [-1.43, 1.1, 33.04], [-8.37, 2.99, 33.11], [-9.8, 3.0, 31.22], [-0.14, 1.11, 31.0], [-1.8, 1.12, 29.11], [-8.38, 2.96, 29.39]], "relaxed_positions_A": [[-6.61, 1.27, 6.97], [-8.81, 2.54, 7.56], [-8.8, 0.0, 9.57], [-6.6, 1.27, 11.49], [-8.8, 2.54, 12.3], [-6.6, 1.27, 14.19], [-8.8, 2.54, 15.0], [-8.8, 0.0, 16.94], [-6.6, 1.27, 18.88], [-8.8, 2.54, 19.68], [-6.6, 1.27, 21.58], [-8.81, 2.52, 22.38], [-8.81, 0.0, 24.28], [-6.51, 1.29, 26.62], [-8.96, 2.73, 27.03], [-2.21, 1.27, 6.97], [-4.4, 2.54, 7.56], [-4.4, 0.0, 9.57], [-2.2, 1.27, 11.49], [-4.4, 2.54, 12.3], [-2.2, 1.27, 14.19], [-4.4, 2.54, 15.0], [-4.4, 0.0, 16.94], [-2.2, 1.27, 18.88], [-4.4, 2.54, 19.68], [-2.2, 1.27, 21.58], [-4.38, 2.53, 22.39], [-4.43, 0.02, 24.32], [-1.9, 1.33, 26.44], [-4.21, 2.72, 27.17], [-4.41, 5.09, 6.97], [-6.61, -1.27, 7.56], [-6.6, 3.82, 9.57], [-4.4, 5.08, 11.49], [-6.6, -1.27, 12.3], [-4.4, 5.08, 14.19], [-6.6, -1.27, 15.0], [-6.6, 3.81, 16.94], [-4.4, 5.08, 18.88], [-6.6, -1.27, 19.68], [-4.4, 5.08, 21.58], [-6.6, -1.26, 22.37], [-6.58, 3.76, 24.26], [-4.52, 5.08, 26.01], [-6.69, -1.36, 26.89], [-8.81, -2.54, 6.97], [-0.0, 2.54, 7.56], [-11.0, -3.81, 9.57], [-8.8, -2.54, 11.49], [0.0, 2.54, 12.3], [-8.8, -2.54, 14.19], [0.0, 2.54, 15.0], [0.0, 0.0, 16.94], [-8.8, -2.54, 18.88], [0.0, 2.54, 19.68], [-8.8, -2.54, 21.58], [-0.01, 2.55, 22.39], [-0.03, 0.02, 24.31], [-8.76, -2.57, 25.83], [-10.47, -1.27, 27.24], [-0.0, 5.09, 6.97], [-2.2, 6.36, 7.56], [-2.2, 3.82, 9.57], [0.0, 5.08, 11.49], [-2.2, 6.35, 12.3], [0.0, 5.08, 14.19], [-2.2, 6.35, 15.0], [-2.2, 3.81, 16.94], [0.0, 5.08, 18.88], [-2.2, 6.35, 19.68], [0.0, 5.08, 21.58], [-2.2, 6.35, 22.41], [-2.17, 3.81, 24.4], [-0.19, 5.06, 26.79], [-2.54, 6.45, 26.92], [-4.63, 2.99, 46.2], [-5.75, 4.9, 46.81], [-6.97, 4.9, 44.79], [-2.85, 2.99, 44.69], [-4.23, 3.0, 42.76], [-5.63, 4.9, 42.8], [-6.97, 4.9, 40.85], [-2.85, 2.99, 40.85], [-4.22, 2.99, 38.92], [-5.6, 4.9, 38.92], [-6.97, 4.9, 36.98], [-2.85, 2.99, 36.98], [-4.22, 2.99, 35.05], [-5.6, 4.9, 35.05], [-7.0, 4.9, 33.18], [-2.85, 2.98, 33.14], [-4.2, 2.99, 31.22], [-5.57, 4.92, 31.3], [-7.29, 4.91, 29.8], [-2.94, 3.14, 29.3], [-10.13, -0.82, 46.2], [-0.25, 4.9, 46.81], [-1.47, 4.9, 44.79], [-8.36, -0.82, 44.69], [-9.74, -0.82, 42.76], [-0.12, 4.9, 42.8], [-1.47, 4.9, 40.85], [-8.36, -0.82, 40.85], [-9.72, -0.82, 38.92], [-0.1, 4.9, 38.92], [-1.47, 4.9, 36.98], [-8.36, -0.82, 36.98], [-9.72, -0.82, 35.05], [-0.1, 4.9, 35.05], [-1.46, 4.88, 33.09], [-8.36, -0.81, 33.12], [-9.69, -0.85, 31.17], [-0.07, 4.86, 31.15], [-1.37, 4.92, 29.18], [-8.43, -0.83, 29.13], [-4.63, -0.82, 46.2], [-5.75, 1.09, 46.81], [-6.97, 1.09, 44.79], [-2.85, -0.82, 44.69], [-4.23, -0.82, 42.76], [-5.63, 1.09, 42.8], [-6.97, 1.09, 40.85], [-2.85, -0.82, 40.85], [-4.22, -0.82, 38.92], [-5.6, 1.09, 38.92], [-6.97, 1.09, 36.98], [-2.85, -0.82, 36.98], [-4.22, -0.82, 35.05], [-5.6, 1.09, 35.05], [-6.95, 1.09, 33.07], [-2.82, -0.81, 33.14], [-4.19, -0.8, 31.23], [-5.6, 1.08, 31.09], [-7.01, 1.1, 29.14], [-2.87, -0.9, 29.34], [-10.13, 2.99, 46.2], [-0.25, 1.09, 46.81], [-1.47, 1.09, 44.79], [-8.36, 2.99, 44.69], [-9.74, 3.0, 42.76], [-0.12, 1.09, 42.8], [-1.47, 1.09, 40.85], [-8.36, 2.99, 40.85], [-9.72, 2.99, 38.92], [-0.1, 1.09, 38.92], [-1.47, 1.09, 36.98], [-8.36, 2.99, 36.98], [-9.72, 2.99, 35.05], [-0.1, 1.09, 35.05], [-1.43, 1.1, 33.05], [-8.37, 2.99, 33.13], [-9.8, 3.01, 31.23], [-0.15, 1.12, 31.01], [-1.8, 1.13, 29.12], [-8.37, 2.97, 29.39]], "largest_force_eV_per_A": 0.018}, "run_times": ["structure search with the learned potential PET-MAD and D3 (155 atoms): 247 s on 16 vCPUs (AMD EPYC).", "r²SCAN+rVV10 potentials and edges of a bulk crystal in our DFT code, 2 runs (2 to 5 atoms): 5 to 12 s each on 16 vCPUs (AMD EPYC).", "HSE06 band edges of a bulk crystal in our DFT code, 2 runs (2 to 5 atoms): 4 to 12 s each on 16 vCPUs (AMD EPYC).", "r²SCAN+rVV10 relaxation of a slab in our DFT code, 3 runs (75 to 155 atoms): 51 to 199 s each on 16 vCPUs (AMD EPYC).", "r²SCAN+rVV10 single point of a slab in our DFT code, 3 runs (75 to 155 atoms): 22 to 141 s each on 16 vCPUs (AMD EPYC)."]}